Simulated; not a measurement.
{"formula": "LaMn2Al10", "space_group": "Cmcm", "property": "altermagnetism and spin splitting", "method": {"name": "r²SCAN", "program": "dft", "known_error": "Its classing of a given order agreed with a second analysis for all 137 antiferromagnets in our tests, so it is as sure as the calculated order and structure."}, "notes": ["The remaining notes are on the crystal's structure and ground state.", "r²SCAN can give a metal moments that are too large, or that the real one lacks, and can choose the wrong order."], "values": {"is_altermagnet": false, "largest_spin_moment_within_a_sphere_μB": 2.64, "best_other_order_less_best_altermagnet_meV_per_magnetic_atom": -49}, "structure": {"cell": {"a": 9.107, "b": 10.352, "c": 9.2}, "sites": [["La", "4c", 0, 0.1197, 0.25], ["Mn", "8d", 0.25, 0.25, 0], ["Al", "8e", 0.231, 0, 0], ["Al", "8f", 0, 0.1633, 0.6003], ["Al", "8f", 0, 0.3785, 0.0475], ["Al", "8g", 0.1495, 0.6274, 0.25], ["Al", "8g", 0.2333, 0.3643, 0.25]], "relaxed_in": "r²SCAN", "starting_structure": "a guess, made by putting other elements into another crystal's structure, and relaxing or resizing it with learned potentials"}, "ground_state": {"method": "r²SCAN", "program": "dft", "energy_above_hull_meV_per_atom": 0, "magnetic_order": "antiferromagnetic"}, "notes_on_the_results": {"notes": ["In the calculated order, spins are opposed in all of the Mn–Mn pairs at 4.55 Å and in all at 4.60 Å. The real crystal's pattern can be another.", "It isn't an altermagnet, since a translation takes one spin's atoms to the other's, which makes the two spins' bands the same at every k-point. Of the orders that were searched, the best altermagnet lies 49 meV per Mn higher. That compares the best order of each sort on the structure and k-points of the search's rougher runs, and so leaves out what each gains by relaxing."]}}